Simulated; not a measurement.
{"property": "how strain changes a point defect's energies", "host": "wurtzite GaN", "formula": "GaN", "defect": "an interstitial Au", "symbol": "Au_i", "method": "Plane-wave PAW DFT, in a supercell of 300 sites with one k-point at Γ, Gaussian smearing of 0.01 eV and no symmetry, at 0 K and without vibrations, dispersion or spin–orbit coupling. Each charge starts from its own lowest site, structure and spin, which a search of many sites, rebonded shapes and random moves had found in r²SCAN and HSE06, without strain. HSE06 relaxed the atoms to 0.005 eV/Å without strain, and to 0.01 at each strain of the series. DD-r²SCAN and r²SCAN each moved the atoms again, without strain. Each method has its own lattice and elastic constants, and its cutoff's middle is 510 eV in HSE06, 570 eV in DD-r²SCAN and 570 eV in r²SCAN. DD-r²SCAN is a dielectric-dependent global hybrid on r²SCAN, whose 18.4% of exact exchange is the inverse of r²SCAN's optical permittivity. G₀W₀ gives only the slope of the host's gap, on r²SCAN's orbitals and lattice and among 6×6×2 k-points, and warned that its gap or screening isn't converged. Each relaxed cell was searched for lower electronic states, with an open shell's net spin held. A strained one starts from the unstrained structure and magnetic order, so another form may come lower under strain. Dipoles come from the stress less the perfect supercell's, averaged over the defect's own symmetry. Charged formation energies have Kumagai and Oba's correction, with r²SCAN's static permittivity and its slope in the strain. Their dipoles take the band edge's own slope, in place of the program's estimated offset.", "known_error": "Against measurements, and as a share of their mean size, HSE06 missed the volumes of 12 dopants in Si, Ge, GaAs and diamond by 20% on average, the pressure shifts of 16 levels in Si, Ge, GaAs and InP by 19%, and the traceless dipoles of 6 defects in Si and diamond by 26%, with every clear sign right. Most of those levels' shifts are largely the band's own. No other host was checked, and so no oxide or nitride.", "definitions": "Strain and stress are positive in tension. The conventional cell's a lies along x and its b in the plane of x and y, and tensors are listed as xx, yy, zz, yz, xz and xy. The elastic dipole is minus the formation energy's slope in the strain, with the atoms' chemical potentials fixed. The relaxation volume is that energy's slope in the pressure, where 1 Å³ is 6.24 meV/GPa. It's the crystal's change of volume at a fixed number of sites. An atom's listed neighbours are only its nearest, and may leave out bonds that are over about a tenth longer. A charged defect's values depend on where its electrons go, and have the Fermi level tied to the valence band's top unless they name the conduction band. Where a strain splits either edge, dipoles and slopes take its mean, while the series takes the highest valence state and the lowest conduction one. Under biaxial strain the crystal is a film on the named plane with a free face, and under uniaxial stress a bar along the named direction with free sides, both by linear elasticity. Slopes are for the printed orientation under each equivalent plane or direction. The series takes at each sign the one that lowers the energy most, as if the defect could turn. Each charge is oriented and turned by itself, so the difference of two charges' printed slopes needn't be a level's. The values hold only for the printed form and its copies under the host's symmetry. Any form on an unlike site or along an unlike bond (basal instead of along c, or the reverse) wasn't strained, though it can lie close in energy and have slopes of the other sign.", "notes": [], "host_crystal": {"space_group": "P6_3mc", "a_b_c_Å": {"HSE06": [3.185, 3.185, 5.178], "DD-r²SCAN": [3.171, 3.171, 5.157], "r²SCAN": [3.184, 3.184, 5.184]}, "volume_per_atom_Å3": {"HSE06": 11.37, "DD-r²SCAN": 11.23, "r²SCAN": 11.38}, "bulk_modulus_GPa": {"HSE06": 199, "DD-r²SCAN": 209, "r²SCAN": 196}, "elastic_constants_in_HSE06_GPa": {"C11": 368, "C12": 134, "C13": 96, "C33": 402, "C44": 101, "C66": 117}, "band_gap_eV": {"HSE06": 3.22, "DD-r²SCAN": 3.81, "r²SCAN": 2.37}, "gap_under_pressure_meV_per_GPa": {"HSE06": 38.6, "DD-r²SCAN": 37.6, "r²SCAN": 35.7, "G₀W₀": 46.2}, "dipole_to_add_per_unit_charge_for_the_conduction_band_in_HSE06_eV": [5.9, 5.9, 11.2, 0.0, 0.0, 0.0]}, "states": [{"charge": 2, "net_spin_μB": 1, "structure_in_HSE06": {"point_group_within_0.04_Å": "m", "in_words": "One Au lies between the sites, with 1 N at 1.90 Å, 1 N at 2.08 Å and 2 Ga at 2.33 to 2.42 Å. One Ga lies between the sites, with 2 N at 1.88 Å, 1 N at 2.04 Å, 1 N at 2.22 Å, 1 Au at 2.33 Å and 2 Ga at 2.57 Å. One N has 2 Ga at 1.89 Å and 1 Au at 1.90 Å, and lies 0.68 Å from a site of N, which in the perfect crystal has 4 neighbours at a mean 1.95 Å. A site of Ga, which in the perfect crystal has 4 neighbours at a mean 1.95 Å, is empty, with 3 N at 2.06 to 2.14 Å and 1 N at 2.50 Å from its middle. The host's other largest moves are Ga by 0.58 Å. The largest moments, in μB, are 0.63 on N and 0.12 on Au.", "nearest_atoms_Å": ["Ga 0.24 0.14 -1.68", "N 0.40 0.23 1.86", "Au -0.66 -0.38 0.42", "N 0.05 1.99 -1.40", "N 1.75 -0.95 -1.40", "Ga 1.82 -0.99 2.13", "Ga 0.05 2.07 2.13", "N 0.05 0.03 -3.71", "N -1.66 -0.96 -1.31", "Ga -2.03 -1.17 2.25", "Ga 0.02 2.07 -3.37", "Ga 1.80 -1.02 -3.37"]}, "Bader_charges_and_volumes_in_HSE06": "Au +0.18 e and 18.2 Å³; Ga +1.62 e and 8.5 Å³; N -1.10 e and 11.9 Å³; the perfect host's Ga +1.69 e and 9.1 Å³; the perfect host's N -1.69 e and 13.7 Å³", "elastic_dipole_eV": {"HSE06": [34.2, 30.4, 27.9, -1.4, -2.4, 3.3], "DD-r²SCAN": [35.4, 31.5, 28.7, -1.3, -2.3, 3.3], "r²SCAN": [34.9, 31.2, 27.7, -1.4, -2.4, 3.2]}, "relaxation_volume_Å3": {"HSE06": 24.8, "DD-r²SCAN": 24.4, "r²SCAN": 25.5}, "relaxation_volume_with_the_Fermi_level_at_the_conduction_band_Å3": {"HSE06": 37.2, "DD-r²SCAN": 36.5, "r²SCAN": 36.9}, "slopes_of_the_formation_energy": {"meV_per_%_of_biaxial_strain": {"(0 0 1)": {"HSE06": -513, "DD-r²SCAN": -530, "r²SCAN": -530}}, "meV_per_%_of_strain_under_uniaxial_stress": {"[1 0 0], [1 1 0]": {"HSE06": -199, "DD-r²SCAN": -204, "r²SCAN": -204}, "[0 1 0]": {"HSE06": -124, "DD-r²SCAN": -127, "r²SCAN": -129}}}}, {"charge": 1, "net_spin_μB": 0, "structure_in_HSE06": {"point_group_within_0.1_Å": "m", "in_words": "One Au lies between the sites, with 2 N at 1.96 to 2.02 Å, 1 Ga at 2.26 Å, 1 Ga at 2.46 Å and 2 Ga at 2.73 Å. One Ga lies between the sites, with 2 N at 1.87 Å, 1 N at 2.03 Å, 1 Au at 2.26 Å and 2 Ga at 2.53 Å. A site of Ga, which in the perfect crystal has 4 neighbours at a mean 1.95 Å, is empty, with 3 N at 2.24 to 2.27 Å and 1 N at 2.52 Å from its middle. The host's other largest moves are N by 0.57 Å, Ga by 0.34 Å, Ga by 0.34 Å and N by 0.32 Å.", "nearest_atoms_Å": ["Ga -0.53 0.30 -0.99", "Au 0.60 -0.35 0.86", "N -1.90 -0.93 -0.72", "N -0.14 2.11 -0.72", "N -0.08 0.04 2.65", "N -0.13 0.07 -2.97", "N 1.76 -1.02 -0.66", "Ga 1.67 -0.96 2.99", "Ga -1.89 -1.00 -2.68", "Ga -0.07 2.13 -2.68", "Ga 1.58 -2.80 0.13", "Ga 3.21 0.03 0.13"]}, "Bader_charges_and_volumes_in_HSE06": "Au +0.09 e and 18.3 Å³; Ga +1.57 e and 8.8 Å³", "elastic_dipole_eV": {"HSE06": [29.5, 25.3, 31.3, -2.5, 4.3, -3.7], "DD-r²SCAN": [30.5, 26.1, 32.4, -2.5, 4.3, -3.8], "r²SCAN": [30.3, 25.8, 31.0, -2.4, 4.2, -3.9]}, "relaxation_volume_Å3": {"HSE06": 23.1, "DD-r²SCAN": 22.8, "r²SCAN": 23.7}, "relaxation_volume_with_the_Fermi_level_at_the_conduction_band_Å3": {"HSE06": 29.3, "DD-r²SCAN": 28.8, "r²SCAN": 29.4}, "slopes_of_the_formation_energy": {"meV_per_%_of_biaxial_strain": {"(0 0 1)": {"HSE06": -398, "DD-r²SCAN": -410, "r²SCAN": -415}}, "meV_per_%_of_strain_under_uniaxial_stress": {"[1 0 0], [0 1 0]": {"HSE06": -163, "DD-r²SCAN": -167, "r²SCAN": -170}, "[1 1 0]": {"HSE06": -79, "DD-r²SCAN": -79, "r²SCAN": -81}}}}, {"charge": 0, "net_spin_μB": 1, "structure_in_HSE06": {"point_group_within_0.04_Å": "1", "in_words": "One Au lies between the sites, with 2 N at 1.99 to 2.04 Å, 1 Ga at 2.29 Å and 4 Ga at 2.56 to 2.69 Å. One Ga lies between the sites, with 2 N at 1.90 to 1.91 Å, 1 Au at 2.29 Å and 2 Ga at 2.50 to 2.63 Å. A site of Ga, which in the perfect crystal has 4 neighbours at a mean 1.95 Å, is empty, with 2 N at 2.19 to 2.21 Å and 2 N at 2.42 to 2.49 Å from its middle. The host's other largest moves are N by 0.55 Å and N by 0.48 Å. The largest moments, in μB, are 0.31 on Ga and 0.10 on N.", "nearest_atoms_Å": ["Ga -0.96 -0.04 0.58", "Au 0.97 0.26 -0.62", "N -0.10 -0.27 2.26", "N -1.83 -1.25 -0.60", "N 2.03 -1.41 -0.76", "N 0.02 2.06 -0.76", "Ga -3.38 -0.21 0.02", "Ga 3.38 -0.25 0.07", "Ga 1.67 2.69 0.07", "Ga 1.67 -1.22 -2.68", "Ga -1.70 -1.23 2.81", "Ga -0.02 1.70 -2.68"]}, "Bader_charges_and_volumes_in_HSE06": "Au +0.07 e and 17.9 Å³; Ga +1.12 e and 10.8 Å³", "elastic_dipole_eV": {"HSE06": [34.9, 28.1, 27.7, -0.9, -2.5, 1.5], "DD-r²SCAN": [35.9, 29.1, 28.4, -0.9, -2.6, 1.6], "r²SCAN": [35.5, 28.6, 28.4, -0.8, -2.6, 1.5]}, "relaxation_volume_Å3": {"HSE06": 24.3, "DD-r²SCAN": 23.9, "r²SCAN": 25.2}, "slopes_of_the_formation_energy": {"meV_per_%_of_biaxial_strain": {"(0 0 1)": {"HSE06": -496, "DD-r²SCAN": -512, "r²SCAN": -507}}, "meV_per_%_of_strain_under_uniaxial_stress": {"[1 0 0]": {"HSE06": -213, "DD-r²SCAN": -218, "r²SCAN": -217}, "[1 1 0]": {"HSE06": -164, "DD-r²SCAN": -168, "r²SCAN": -166}, "[0 1 0]": {"HSE06": -129, "DD-r²SCAN": -131, "r²SCAN": -131}}}}], "levels": [{"transition": "(+2/+1)", "notes": ["In r²SCAN it lies outside the gap."], "above_the_valence_band_eV": {"HSE06": 0.04, "DD-r²SCAN": 0.3, "r²SCAN": -0.41}, "growth_of_its_distance_from_the_valence_band_meV_per_GPa": {"HSE06": -11, "DD-r²SCAN": -10, "r²SCAN": -11}, "growth_of_its_distance_from_the_conduction_band_meV_per_GPa": {"HSE06": 49, "DD-r²SCAN": 48, "r²SCAN": 47}}, {"transition": "(+1/0)", "notes": ["In r²SCAN it lies outside the gap."], "above_the_valence_band_eV": {"HSE06": 3.18, "DD-r²SCAN": 3.42, "r²SCAN": 2.5}, "growth_of_its_distance_from_the_valence_band_meV_per_GPa": {"HSE06": 8, "DD-r²SCAN": 7, "r²SCAN": 9}, "growth_of_its_distance_from_the_conduction_band_meV_per_GPa": {"HSE06": 31, "DD-r²SCAN": 31, "r²SCAN": 26}}], "agreement_of_the_methods": "Each of the defect's volumes and slopes has 3 methods. Of the 19 that aren't close to zero, they agree on every sign, and their range is a median 4% of the largest size. They agree on the order of the charges' volumes.", "series_in_HSE06": {"hydrostatic_pressure": {"volume_change_%": [-1.5, 0.0, 1.5], "pressure_GPa": [3.09, 0.0, -2.88], "band_gap_eV": [3.341, 3.225, 3.11], "charge_+2": {"change_in_formation_energy_meV": [468, 0, -453], "the_same_at_the_conduction_band_meV": [700, 0, -683], "mean_distance_from_Au_to_its_2_nearest_N_Å": [1.986, 1.989, 1.992]}, "charge_+1": {"change_in_formation_energy_meV": [437, 0, -423], "the_same_at_the_conduction_band_meV": [553, 0, -538], "mean_distance_from_Au_to_its_2_nearest_N_Å": [1.988, 1.992, 1.997]}, "charge_0": {"change_in_formation_energy_meV": [460, 0, -447], "mean_distance_from_Au_to_its_2_nearest_N_Å": [2.007, 2.011, 2.016]}, "(+2/+1)_above_the_valence_band_eV": [0.009, 0.041, 0.071], "(+1/0)_above_the_valence_band_eV": [3.206, 3.183, 3.159], "notes": ["At +1.5%, (+1/0) lies in the conduction band, so the charge 0 isn't stable in the gap there, though the supercell holds it."]}, "biaxial_strain_on_(0 0 1)": {"strain_%": [-2.0, -1.0, 0.0, 1.0, 2.0], "stress_GPa": [-9.77, -4.71, 0.0, 4.37, 8.4], "volume_change_per_unit_strain": 1.52, "band_gap_eV": [3.321, 3.282, 3.225, 3.094, 2.944], "rise_of_the_valence_top_beyond_its_mean_slope_meV": [15, 4, 0, 62, 137], "charge_+2": {"change_in_formation_energy_meV": [1013, 509, 0, -400, -814], "the_same_at_the_conduction_band_meV": [1205, 623, 0, -662, -1376], "mean_distance_from_Au_to_its_2_nearest_N_Å": [1.99, 1.99, 1.989, 1.984, 1.978]}, "charge_+1": {"change_in_formation_energy_meV": [724, 383, 0, -346, -693], "the_same_at_the_conduction_band_meV": [820, 440, 0, -477, -974], "mean_distance_from_Au_to_its_2_nearest_N_Å": [2.004, 1.996, 1.992, 1.993, 1.995]}, "charge_0": {"change_in_formation_energy_meV": [1008, 500, 0, -492, -974], "mean_distance_from_Au_to_its_2_nearest_N_Å": [1.994, 2.002, 2.011, 2.02, 2.03]}, "(+2/+1)_above_the_valence_band_eV": [-0.248, -0.086, 0.041, 0.094, 0.161], "notes": ["At -2% and -1%, (+2/+1) lies in the valence band, so the charge +2 isn't stable in the gap there, though the supercell holds it.", "At -2% and -1%, (+1/0) lies in the conduction band, so the charge 0 isn't stable in the gap there, though the supercell holds it."], "(+1/0)_above_the_valence_band_eV": [3.466, 3.3, 3.183, 3.037, 2.901]}, "uniaxial_stress_along_[1 0 0]_unless_another_is_named": {"strain_%": [-1.0, 0.0, 1.0], "stress_GPa": [-3.15, 0.0, 3.02], "volume_change_per_unit_strain": 0.52, "band_gap_eV": [3.206, 3.225, 3.166], "rise_of_the_valence_top_beyond_its_mean_slope_meV": [39, 0, 36], "charge_+2": {"direction": ["[0 1 0]", null, "[1 0 0]"], "change_in_formation_energy_meV": [199, 0, -133], "the_same_at_the_conduction_band_meV": [161, 0, -251], "mean_distance_from_Au_to_its_2_nearest_N_Å": [1.987, 1.989, 1.986]}, "charge_+1": {"direction": ["[1 1 0]", null, "[1 0 0]"], "change_in_formation_energy_meV": [115, 0, -132], "the_same_at_the_conduction_band_meV": [96, 0, -191], "mean_distance_from_Au_to_its_2_nearest_N_Å": [1.991, 1.992, 1.992]}, "charge_0": {"direction": ["[0 1 0]", null, "[1 0 0]"], "change_in_formation_energy_meV": [130, 0, -215], "mean_distance_from_Au_to_its_2_nearest_N_Å": [2.005, 2.011, 2.012]}, "(+2/+1)_above_the_valence_band_eV": [-0.043, 0.041, 0.042], "notes": ["At -1%, (+2/+1) lies in the valence band, so the charge +2 isn't stable in the gap there, though the supercell holds it."], "(+1/0)_above_the_valence_band_eV": [3.197, 3.183, 3.1]}}, "run_times": ["HSE06 relaxation and search for lower states of the perfect supercell, in the DFT code (300 atoms): 44 s on one H100.", "HSE06 relaxation and search for lower states, in the DFT code, 3 runs (301 atoms): 47 to 52 s each on one H200.", "HSE06 relaxations and searches for lower states under strain of the perfect supercell, in the DFT code, 5 runs (300 atoms): 83 to 145 s each on one H200.", "HSE06 relaxations and searches for lower states under strain, in the DFT code, 3 runs (301 atoms): 285 to 318 s each on one H200.", "DD-r²SCAN relaxation and search for lower states of the perfect supercell, in the DFT code (300 atoms): 58 s on one H200.", "DD-r²SCAN relaxation and search for lower states, in the DFT code, 3 runs (301 atoms): 66 to 74 s each on one H200.", "r²SCAN relaxation and search for lower states of the perfect supercell, in the DFT code (300 atoms): 103 s on 32 vCPUs (AMD EPYC).", "r²SCAN relaxation and search for lower states, in the DFT code, 3 runs (301 atoms): 133 to 446 s each on 32 vCPUs (AMD EPYC, Intel Xeon)."]}